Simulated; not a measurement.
{"material": "perovskite CaTiO₃ with 1 Pb for Ca in 8 formula units, stress-free", "wanted": "its energy against competing phases", "series": ["perovskite CaTiO₃ with 1 M for Ca in 8 formula units, stress-free: M changes", "perovskite ATiO₃ with 1 Pb for A in 8 formula units, stress-free: A changes", "perovskite CaTiO₃ with n times 1 Pb for Ca, with its cations in a quasi-random order, stress-free: the share changes"], "method": "Plane-wave PAW DFT in VASP 6.6.1 (a patched build, r10), at 0 K and without spin, in a neutral periodic cell, Ca₇PbTi₈O₂₄. It has a cutoff of 600 eV, mostly the GW potentials, a correction for Pulay stress, and 8 k-points, moved a quarter of a step off Γ. The learned potential PET-MAD searched for distortions from 34 shaken starts, and PBEsol relaxed its lowest 3 minima and went on from the lowest. Each functional relaxed the atoms and the lattice itself, and went on downhill wherever a vibration at Γ was unstable, alone or with a strain, whose stiffness was taken from the learned potential. So only distortions with this cell's period were tried. Each other phase has its own search and relaxations, in a cell and on a k-mesh of its own. HSE06's energies are for the r²SCAN+rVV10 structures, as PBEsol's on a fine k-mesh plus the hybrid's change from it on a coarse one.", "definitions": "A formula unit is that of the undoped host, CaTiO₃, with its share of any added or missing atoms. Energies have no zero-point or thermal part, and no surfaces. A cell's framework is the bonds of the cations on Ti's sites, up to 1.3 times each one's mean length. The cell counts as its phase while it keeps most of the ideal framework's bonds, gains few others, and keeps roughly its shape, so it may be tilted, distorted, or rebuilt around a dopant. Coordinations are Hoppe's effective ones. Other compounds of these elements, which weren't tried, may lie lower.", "known_errors": ["These energies have no check against measurements for such oxides.", "In four cases, finer k-meshes moved these energies by up to 1.5 meV per formula unit (6% of that difference), and HSE06's by up to 4 meV (1% of that one).", "A doped cell is one arrangement, and not an average over them. So the arrangement, and the cell's shape, can decide the sign of a change, and of a trend with the share.", "The learned potential slightly favours polar forms. Of the first 135 cells that were searched again from another seed, two ended lower, by 1 and 4 meV per formula unit. "], "a_formula_unit_could_split_into": {"perovskite CaTiO₃": 0.875, "perovskite PbTiO₃": 0.125}, "its energy over the compounds into which it could split, in meV per formula unit": {"r²SCAN+rVV10": 53.0, "PBEsol": 47.8, "LDA": 50.2, "HSE06": 54.2, "methods_agree_on_the_sign": "yes"}, "each_phase_in_r²SCAN+rVV10": {"perovskite": {"space_group": "Pm", "a_b_c_A": [3.828, 3.82, 3.836], "volume_per_formula_unit_A3": 56.08, "mean_bond_A_and_coordination": {"Ca": [2.486, 7.9], "Pb": [2.626, 8.9], "Ti": [1.953, 5.9]}, "framework's_bonds": {"ideal": 48, "lost": 0, "new": 0}, "largest_shift_from_an_ideal_site_A": 0.45, "HSE06_gap_eV": 3.08}, "perovskite CaTiO₃": {"space_group": "Pnma", "a_b_c_A": [3.813, 3.813, 3.802], "volume_per_formula_unit_A3": 55.25, "mean_bond_A_and_coordination": {"Ca": [2.462, 7.7], "Ti": [1.953, 6.0]}, "framework's_bonds": {"ideal": 24, "lost": 0, "new": 0}, "largest_shift_from_an_ideal_site_A": 0.44, "HSE06_gap_eV": 3.97}, "perovskite PbTiO₃": {"space_group": "P4mm", "a_b_c_A": [3.875, 3.875, 4.217], "volume_per_formula_unit_A3": 63.33, "mean_bond_A_and_coordination": {"Pb": [2.623, 7.9], "Ti": [1.91, 4.7]}, "framework's_bonds": {"ideal": 24, "lost": 0, "new": 0}, "largest_shift_from_an_ideal_site_A": 0.51, "HSE06_gap_eV": 2.97}}, "run_times": ["a search with the learned potential PET-MAD, 3 runs (20 to 40 atoms): 76 to 173 s each on 16 vCPUs (AMD EPYC).", "PBEsol relaxation in VASP, 4 runs (40 atoms): 355 to 603 s each on 32 vCPUs (AMD EPYC).", "PBEsol forces on displaced atoms in VASP, 8 runs (40 atoms): 1,256 to 2,960 s each on 32 vCPUs (AMD EPYC, Intel Xeon).", "r²SCAN+rVV10 relaxation in VASP (40 atoms): 908 s on 32 vCPUs (AMD EPYC).", "PBEsol permittivity and Born charges by perturbation theory in VASP, 2 runs (40 atoms): 1,787 to 3,579 s each on 32 vCPUs (AMD EPYC, Intel Xeon).", "r²SCAN+rVV10 forces on displaced atoms in VASP, 6 runs (40 atoms): 524 to 1,410 s each on 32 vCPUs (AMD EPYC).", "r²SCAN+rVV10 relaxation under constant forces in VASP, 3 runs (40 atoms): 789 to 1,606 s each on 32 vCPUs (AMD EPYC).", "r²SCAN+rVV10 levels on a fine mesh in VASP (40 atoms): 801 s on 32 vCPUs (Intel Xeon).", "PBEsol relaxation under constant forces in VASP (40 atoms): 946 s on 32 vCPUs (AMD EPYC).", "PBEsol levels on a fine mesh in VASP, 2 runs (40 atoms): 639 to 664 s each on 32 vCPUs (AMD EPYC).", "LDA relaxation in VASP (40 atoms): 595 s on 32 vCPUs (AMD EPYC).", "LDA forces on displaced atoms in VASP, 3 runs (40 atoms): 986 to 1,721 s each on 32 vCPUs (AMD EPYC).", "LDA permittivity and Born charges by perturbation theory in VASP (40 atoms): 2,344 s on 32 vCPUs (Intel Xeon).", "LDA relaxation under constant forces in VASP (40 atoms): 626 s on 32 vCPUs (AMD EPYC).", "LDA levels on a fine mesh in VASP (40 atoms): 414 s on 32 vCPUs (Intel Xeon).", "HSE06 single point in VASP, 3 runs (20 to 40 atoms): 455 to 748 s each on 32 vCPUs (AMD EPYC, Intel Xeon).", "dielectric-dependent hybrid single point in VASP (40 atoms): 651 s on 32 vCPUs (Intel Xeon).", "PBEsol relaxation in VASP, 4 runs (20 atoms): 95 to 377 s each on 16 vCPUs (AMD EPYC, Intel Xeon).", "PBEsol forces on displaced atoms in VASP, 3 runs (20 atoms): 582 to 895 s each on 16 vCPUs (AMD EPYC).", "r²SCAN+rVV10 relaxation in VASP, 2 runs (20 atoms): 630 to 903 s each on 16 vCPUs (AMD EPYC).", "PBEsol permittivity and Born charges by perturbation theory in VASP, 2 runs (20 atoms): 872 to 1,710 s each on 16 vCPUs (AMD EPYC).", "r²SCAN+rVV10 forces on displaced atoms in VASP, 5 runs (20 atoms): 498 to 1,066 s each on 16 vCPUs (AMD EPYC, Intel Xeon).", "LDA relaxation in VASP, 2 runs (20 atoms): 141 to 854 s each on 16 vCPUs (AMD EPYC).", "LDA forces on displaced atoms in VASP, 3 runs (20 atoms): 151 to 1,448 s each on 16 vCPUs (AMD EPYC).", "PBEsol levels on a fine mesh in VASP, 2 runs (20 atoms): 107 to 129 s each on 16 vCPUs (Intel Xeon)."]}